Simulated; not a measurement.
{"capacitor": "A film of tetragonal (P4₂/nmc) ZrO₂ (100), 8 cation planes thick, at the polar bulk's lattice, between W(110) electrodes", "model": "It's a periodic stack at 0 K, which starts as one domain with abrupt, coherent interfaces, though the search may move their outermost anions. One slab of the electrode joins the film's top to the next image's bottom, which shorts the capacitor. The cell's area is 80.0 Å², each plane has 6 of the film's cations, and the electrodes are strained onto it. Below, the bulk is a crystal that is held at the film's lattice in the plane, and relaxed across it. Unless a change is named, the film starts stoichiometric, with each face ending in half of a plane of O, one for each outermost cation. The face's indices are those of the fluorite's cube, and the fourfold axis lies in the plane, along the polar bulk's long axis. Polarisation is counted from the cubic fluorite's, with every O kept between its two planes of cations.", "method": "Plane-wave PAW DFT in VASP 6.6.1 at 520 eV, with 2 irreducible k-points, Gaussian smearing of 0.15 eV and no spin. For each face the learned potential PET-MAD proposed structures, from a basin-hopping search of the registry and the outermost atoms' places, at one orientation of the electrode. Where it found several low ones, they were ranked by three DFT steps each, in a film of 6 cation planes whose middle was held as in the bulk. The whole stack's atoms and its third cell vector were then relaxed in r²SCAN+rVV10, with PET-MAD proposing the steps. Every other method is a single point on that structure. A barrier is the distance from the Fermi level to the film's band edge, extrapolated to its outermost cations along the straight line of the electrostatic potential at its middle's atoms, whose slope is the field. In a polar (001) fluorite that line is fitted with a tail from each face, which falls to 31% a plane, so its field is the one that the middle would have without the faces' distortions. r²SCAN+rVV10's edges are those of a crystal that repeats the film's middle, on a Γ-centred mesh and without spin–orbit coupling. Each other method's edges are those, moved by its difference from r²SCAN+rVV10 in the bulk. r²SCAN+rVV10, PBEsol, LDA and RPBE, whose gaps are too small, are each self-consistent in the whole stack, as is TASK, whose gap is wider. The values with HSE06's edges keep r²SCAN+rVV10's potential and Fermi level in the stack. The polarisation is the Berry phase of the crystal that repeats the middle, and the displacement field adds the electrons' response to the film's field, by PBEsol's optical permittivity. A layer's offset is null where it lacks a fifth or more of the bulk's anions. A contact is a pair within 1.2 times the sum of its covalent radii, and isn't a bond where anions lie between two metals.", "known_errors": "These ideal interfaces miss our marks against measured ones, which are rough, oxidised and full of defects. Our 52 barriers with HSE06's edges are a mean of 0.6 eV (28%) off, counting three that we couldn't calculate as wholly wrong, and their changes between electrodes 0.47 eV (94%), with 71% of signs right. In GaN the Fermi level always came out too near the valence band, by up to 1.2 eV. In our own tests, HSE06 in the whole stack differed from its edges alone by a mean of 0.15 eV, and by up to 0.7 (25%). An electrode twice as thick moved two stacks' barriers by up to 0.07 eV (3%), and Quantum ESPRESSO matched VASP's PBEsol barriers to a mean of 0.01 eV (under 1%). These energies have no measured values to be checked against. Faces of nearly the same energy can have very different barriers, and the search can miss a lower one. Between HfO₂, Hf₀.₅Zr₀.₅O₂ and ZrO₂ on one electrode, beyond the usual shift between those films, 30% of the barriers differed by over 0.25 eV (14% of their mean), and the worst by 2.5 eV, which can reverse the change on switching. So such a difference may come from the face that was found, and not from the film or electrode.", "numerical_checks": "The relaxation took 8 DFT points, and left a largest force of 0.028 eV/Å. A single point with spin ended with no moment over 0.05 µB. A finer k-mesh moves PBEsol's barriers by up to 0.009 eV (0.2% of its gap), and the voltage across the film from -0.064 to -0.055 V (by 14%).", "the_film's_bulk": {"lattice": "held at the film's in the plane", "atoms_in_its_cell": 12, "that_cell's_r²SCAN+rVV10_edges_A": [5.269, 5.059, 5.077], "angles_deg": [90.0, 90.0, 90.0], "gaps_eV": {"r²SCAN+rVV10": 4.65, "PBEsol": 4.06, "LDA": 4.02, "RPBE": 4.16, "TASK": 5.35, "HSE06": 5.77}, "the_polar_phase's_r²SCAN+rVV10_polarisation_across_the_film_uC_per_cm2": 54.3, "its_PBEsol_optical_permittivity": 5.43}, "the_electrodes": {"crystal": "bcc W", "face": "W(110)", "r²SCAN+rVV10_bulk_a_b_c_A": [3.153, 3.153, 3.153], "principal_strains_to_fit_the_film_percent": [2.6, 0.8], "atomic_planes": 5, "atoms_in_its_first_plane": {"W": 11}}, "against_the_polar_film": {"about": "Both capacitors have the same atoms and the polar bulk's lattice in the plane, and each has its own lowest interfaces.", "this_film": "It stays tetragonal.", "the_polar_film": "It stays polar, with 105% of the bulk's polarisation across its middle.", "energy_over_the_polar_capacitor_meV_per_formula_unit": {"r²SCAN+rVV10": 45.0, "PBEsol": 44.0, "LDA": 35.0, "RPBE": 66.0, "the_methods_agree_in_sign": "yes", "PBEsol_on_a_finer_k-mesh": 45.0}, "the_same_for_the_bulk_crystals_in_that_plane_meV_per_formula_unit": {"r²SCAN+rVV10": 33.0, "PBEsol": 36.0, "LDA": 33.0, "RPBE": 43.0}, "what_the_two_interfaces_and_the_field_add_to_that_difference_J_per_m2": {"r²SCAN+rVV10": 0.12, "PBEsol": 0.08, "LDA": 0.02, "RPBE": 0.22}}, "the_film": {"outcome": "It stays tetragonal.", "between_the_outermost_cation_planes_A": 17.63, "barriers_at_the_bottom_and_top_eV": {"HSE06's edges on r²SCAN+rVV10's line-up": {"for_electrons": [1.37, 1.29], "for_holes": [4.39, 4.48]}, "r²SCAN+rVV10": {"for_electrons": [0.95, 0.87], "for_holes": [3.7, 3.78]}, "PBEsol": {"for_electrons": [0.73, 0.67], "for_holes": [3.32, 3.39]}, "LDA": {"for_electrons": [0.68, 0.62], "for_holes": [3.34, 3.4]}, "RPBE": {"for_electrons": [0.78, 0.71], "for_holes": [3.37, 3.43]}, "TASK": {"for_electrons": [1.19, 1.08], "for_holes": [4.15, 4.26]}, "PBEsol_on_a_finer_k-mesh": {"for_electrons": [0.73, 0.67], "for_holes": [3.32, 3.38]}}, "upward_field_in_the_film_MV_per_cm": {"r²SCAN+rVV10": -0.5, "PBEsol": -0.4, "LDA": -0.3, "RPBE": -0.4, "TASK": -0.6}, "r²SCAN+rVV10_in_the_middle": {"upward_polarisation_of_its_structure_at_no_field_uC_per_cm2": -3.1, "upward_displacement_field_uC_per_cm2": -3.3, "strain_across_the_film_percent": 0.1}, "r²SCAN+rVV10_cation_planes_from_the_bottom": {"height_A": [0.0, 2.45, 5.0, 7.54, 10.08, 12.62, 15.17, 17.63], "cations'_offset_above_their_layer's_anions_A": [null, -0.02, -0.02, -0.01, -0.02, -0.01, -0.01, null], "that_offset_in_the_bulk_A": [0.0, 0.0, 0.0, 0.0, 0.0, 0.0, 0.0, 0.0], "states_at_the_Fermi_level_per_eV_and_cation": [0.17, 0.0099, 0.00077, 8.2e-05, 9e-05, 0.00091, 0.013, 0.19], "cations'_mean_Bader_charge_e": [2.34, 2.67, 2.68, 2.68, 2.68, 2.68, 2.67, 2.34]}, "r²SCAN+rVV10_interfaces": {"bottom": {"outermost_cations_to_the_electrode's_first_plane_A": 2.66, "that_plane's_buckling_A": 0.25, "outermost_non-metals'_heights_beyond_those_cations_A": {"O": [1.0, 1.01, 1.01, 1.05, 1.1, 1.17]}, "contacts_from_the_film_to_the_electrode": [{"pair": "O–W", "per_nm2": 16.3, "shortest_and_mean_A": [2.07, 2.16]}, {"pair": "Zr–W", "per_nm2": 30.0, "shortest_and_mean_A": [2.89, 3.37]}], "Bader_charge_of_the_electrode's_nearer_half_e_per_nm2": 2.0, "outermost_non-metals'_mean_Bader_charges_e": {"O": -1.26}, "search": "PET-MAD relaxed 192 structures, and DFT tried 4. In J/m² over the chosen one they had 0.00, 0.02, 0.00, 0.14 in r²SCAN+rVV10, roughly, and -0.03, -0.01, 0.00, 0.09 on PET-MAD."}, "top": {"outermost_cations_to_the_electrode's_first_plane_A": 2.65, "that_plane's_buckling_A": 0.24, "outermost_non-metals'_heights_beyond_those_cations_A": {"O": [1.0, 1.04, 1.08, 1.09, 1.21, 1.22]}, "contacts_from_the_film_to_the_electrode": [{"pair": "O–W", "per_nm2": 17.5, "shortest_and_mean_A": [2.07, 2.18]}, {"pair": "Zr–W", "per_nm2": 30.0, "shortest_and_mean_A": [2.89, 3.37]}], "Bader_charge_of_the_electrode's_nearer_half_e_per_nm2": 2.3, "outermost_non-metals'_mean_Bader_charges_e": {"O": -1.27}, "search": "PET-MAD relaxed 192 structures, and DFT tried 4. In J/m² over the chosen one they had 0.00, 0.01, 0.05, 0.05 in r²SCAN+rVV10, roughly, and 0.00, 0.02, 0.04, 0.11 on PET-MAD."}}, "r²SCAN+rVV10_structure": {"formula": "O96Zr48W55", "cell_A": [[5.269, 0.0, 0.0], [0.0, 15.177, 0.0], [0.33, -6.219, 31.684]], "only_these_atoms_are_printed": "those from 0.7 Å inside the outermost cations' planes to 3.7 Å outside", "atoms_x_y_z_A": "W 3.34 3.29 -2.82; W 0.59 4.68 -2.81; W 4.56 10.41 -2.70; W 2.24 8.97 -2.65; W 1.28 14.34 -2.65; W 0.83 1.96 -2.62; W 1.66 11.74 -2.62; W 0.08 7.35 -2.61; W 4.18 13.00 -2.59; W 2.99 5.94 -2.57; W 3.67 0.64 -2.57; O 1.81 0.65 -1.17; O 3.66 9.36 -1.10; O 0.67 3.40 -1.05; O 1.01 8.36 -1.01; O 4.20 6.74 -1.01; O 3.20 4.36 -1.00; Zr 2.49 2.58 -0.07; Zr 5.27 0.03 -0.06; Zr 5.08 5.03 -0.01; Zr 2.72 12.65 0.00; Zr 0.11 10.02 0.05; Zr 2.69 7.65 0.09; Zr 2.52 0.11 17.57; Zr 5.14 2.46 17.62; Zr 0.01 12.64 17.62; Zr 2.74 5.10 17.63; Zr 2.71 10.16 17.64; Zr 0.13 7.49 17.68; O 1.66 1.83 18.63; O 4.62 5.71 18.66; O 4.20 0.83 18.71; O 1.92 6.71 18.71; O 4.50 10.94 18.84; O 1.86 12.11 18.85; W 4.87 4.14 20.18; W 3.64 12.43 20.19; W 2.62 2.84 20.20; W 0.95 13.66 20.23; W 1.69 8.18 20.25; W 1.13 10.79 20.27; W 0.39 1.21 20.27; W 4.06 9.46 20.33; W 3.32 15.00 20.34; W 2.02 5.40 20.41; W 4.51 6.89 20.42"}}, "run_times": ["r²SCAN+rVV10 relaxation of the film's bulk crystal in VASP, 2 runs (12 atoms): 286 to 608 s each on 32 vCPUs (AMD EPYC).", "r²SCAN+rVV10, PBEsol, LDA, RPBE, TASK band edges of the film's bulk crystal in VASP, 2 runs (12 atoms): 91 to 92 s each on 32 vCPUs (AMD EPYC).", "HSE06 band edges of the film's bulk crystal in VASP, 2 runs (12 atoms): 2,387 to 3,294 s each on 32 vCPUs (AMD EPYC).", "r²SCAN+rVV10 Berry phases and PBEsol optical permittivity of the film's bulk crystal in VASP (12 atoms): 736 s on 32 vCPUs (AMD EPYC).", "r²SCAN+rVV10 relaxation of an electrode's bulk crystal in VASP (2 atoms): 181 s on 16 vCPUs (AMD EPYC).", "search for an interface's structure with the learned potential PET-MAD, 4 runs (127 atoms): 561 to 892 s each on 32 vCPUs (AMD EPYC, Intel Xeon).", "first relaxation of a capacitor with the learned potential PET-MAD, 16 runs (163 to 199 atoms): 16 to 71 s each on 8 vCPUs (AMD EPYC, Intel Xeon).", "r²SCAN+rVV10 relaxation of a capacitor in VASP, with steps from PET-MAD, 16 runs (163 to 199 atoms): 1,557 to 5,435 s each on 32 vCPUs (AMD EPYC, Intel Xeon).", "r²SCAN+rVV10 single point of a capacitor in VASP, with Bader charges by critic2, 2 runs (199 atoms): 1,304 to 1,422 s each on 32 vCPUs (AMD EPYC).", "PBEsol, LDA, RPBE single points of a capacitor in VASP, 2 runs (199 atoms): 1,298 to 1,706 s each on 32 vCPUs (AMD EPYC).", "PBEsol single point of a capacitor in VASP, 2 runs (199 atoms): 1,344 to 1,374 s each on 32 vCPUs (AMD EPYC, Intel Xeon).", "r²SCAN+rVV10 single point of a capacitor with spin in VASP, 2 runs (199 atoms): 2,866 to 3,687 s each on 32 vCPUs (AMD EPYC).", "TASK single point of a capacitor in VASP, 2 runs (199 atoms): 1,434 to 1,784 s each on 32 vCPUs (AMD EPYC).", "r²SCAN+rVV10 band edges and Berry phase of a crystal that repeats the film's middle in VASP, 2 runs (12 atoms): 105 to 120 s each on 32 vCPUs (AMD EPYC)."]}